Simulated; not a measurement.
{"reaction": "PtH2F4 + H2 → PtH3F3 + HF", "what": "Hydrogenolysis in the gas: one H of H2 takes the place of F on Pt, and that leaves with the other.", "about": "One reaction of two uncharged molecules in the gas. The first is a precursor for atomic layer or chemical vapour deposition, a fragment of one or the product of its earlier exchanges, and the other a co-reactant, etchant, by-product or radical that it may meet. Such reactions run where doses overlap, and are only analogues of those on a surface. The reaction was listed by rule, so the same pair may react faster in another way, and its molecules may never have been made. Each is taken as a monomer, though some, such as BH3 and many of Al's, dimerise. Formulas show which atoms are joined, and no multiple bonds.", "method": {"program": "PySCF 2.15.1, in Gaussian basis sets with density fitting. Elements beyond Kr have scalar-relativistic core potentials, and lighter ones no relativity.", "search": "The learned potential OrbMol-v2 searched each molecule's shapes, conformers and spins. It sought the path from random guesses with the bonds half made, and by drawing the free molecules together, and followed each saddle down on both sides. Isomers of one complex are taken to interconvert freely.", "structures": "The lowest few forms of each molecule and the lowest path's saddles were relaxed in ωB97X-D3(BJ), in def2-TZVP with def2-SVP on C and H. So were that path's intermediates, and the reactants' complex and the deepest one where the potential binds them by over 34 kJ/mol, in one whole spin. That functional also gave the harmonic vibrations (by finite differences), the dipoles, the Mayer bond orders and the Hirshfeld charges, whose free atoms are spherical, spin-restricted Hartree–Fock ones.", "energies": "Single points on those structures in def2-TZVPD, with no counterpoise correction. ωB97M-V is the main method, and each molecule has the spin that is lowest in it. Open shells are unrestricted, and so is a singlet saddle, pair's complex or molecule with a partly filled d shell, where ωB97X-D3(BJ) finds that lower. Those states were tested for stability only in that functional, from which the others start. The d⁰ molecules of Cr, Ru and Os were tested too, unless a doubt says otherwise, but are taken as open shells only where all four functionals prefer that by 8 kJ/mol or more, since exact exchange favours it. Other singlet molecules are restricted and untested. r²SCAN has no exact exchange, and usually puts barriers too low. Spin–orbit coupling is left out, but for the levels of free O, OH and halogen atoms, which are from separate first-order PBE0 runs in our DFT code.", "CCSD(T)": "On restricted Hartree–Fock orbitals with a frozen core, in def2-TZVPP, plus MP2's change on going to def2-QZVPP. It isn't extrapolated to a complete basis. Transition metals' outer s and p shells, and the d shells of Ga to Br and In to I, are correlated in these valence bases with no counterpoise correction, which overbinds their saddles and complexes (by up to 26 kJ/mol, or 39%, in a few tests in MP2).", "thermal_terms": "Ideal gases at 1 bar, of rigid rotors with unscaled harmonic vibrations, each in one conformer. The entropy of modes under about 100 cm⁻¹ is damped by Grimme's formula. All the methods share these terms."}, "known_errors": ["Against measurements on small molecules, ωB97M-V missed three of our five marks. Its reaction enthalpies are off by 7 kJ/mol on average (8%) in 27 cases with no transition metal, which passed, and by 20 (24%) in 14 with one, which missed. Its 16 rates of abstraction are off threefold on average, which passed. Its 12 other rates are off twentyfold, and their changes between like cases by 106%, which missed. The worst are its only two of transition metals: Ti(NMe2)4 with NH3 is ten million times too slow, for no known reason, and Fe(CO)4 with H2, which changes spin, 20,000 times too fast. Its 20 activation energies are off by 7 kJ/mol (42%), which missed. In that order CCSD(T), which lacks that Ti case, is off by 6%, 16%, elevenfold, eightfold and 21%. Four more cases have no calculated rate. Nearly all the rates are of silanes and germanes, and none is of Mo, W, Ru, Rh or Ir, nor of an exchange between centres, a silylation, an addition to an oxo or a transfer of O.", "In 47 random cases with a rate, most of them small, a separate search from other random starts gave one over ten times higher in 1 (2%), by 300,000 times, and over ten times lower in 2.", "DFT refines only the potential's lowest saddle for a stage, unless that fails. "], "molecules": {"PtH2F4": {"spin": "singlet", "reacting_bonds": ["Pt–F 2.10 Å, order 0.38"], "charges_e": ["Pt +0.69"], "dipole_D": 2.92, "symmetry_number": 1}, "H2": {"spin": "singlet", "reacting_bonds": ["H–H 0.76 Å, order 1.00"], "dipole_D": 0.0, "symmetry_number": 2}, "PtH3F3": {"spin": "triplet", "reacting_bonds": ["Pt–H 1.55 Å, order 0.85"], "charges_e": ["Pt +0.66"], "dipole_D": 3.68, "symmetry_number": 1}, "HF": {"spin": "singlet", "reacting_bonds": ["H–F 0.93 Å, order 0.97"], "dipole_D": 1.9, "symmetry_number": 1}}, "reaction_enthalpy_at_298_K_kJ_mol": {"ωB97M-V": 247.4, "PBE0-D3(BJ)": 208.5, "r²SCAN-D4": 179.0, "CCSD(T)": 241.6, "range": "68.4 kJ/mol, 31% of their mean size", "signs": "agree"}, "of_which_zero_point_kJ_mol": 8.3, "reaction_entropy_at_298_K_J_mol_K": 35.4, "ωB97M-V_reaction_free_energy_at_1_bar_kJ_mol": {"100 °C": 234.4, "200 °C": 231.2, "300 °C": 228.1, "400 °C": 225.1}, "paths": [{"whole_spin": "singlet", "tries": 240, "path": "None was found, which doesn't show that the reaction is slow.", "lowest_complexes_found": [{"what": "the reactants' complex", "enthalpy_over_the_free_reactants_at_298_K_kJ_mol": {"ωB97M-V": -89.1, "PW6B95-D3(BJ)": -80.5, "PBE0-D3(BJ)": -71.3, "r²SCAN-D4": -43.9, "range": "45.2 kJ/mol, 63% of their mean size", "signs": "agree"}, "entropy_at_298_K_J_mol_K": -71.7, "parting": ["Pt–F 2.09 Å, order 0.39", "H–H 0.76 Å, order 0.98"], "forming": ["Pt–H 3.42 Å, order 0.00", "H–F 2.90 Å, order 0.00"], "charge_on_the_first_reactants_atoms_e": 0.0}]}, {"whole_spin": "triplet", "tries": 240, "path": "None was found, which doesn't show that the reaction is slow."}], "doubts": ["An open 5d shell has strong spin–orbit coupling, which is left out, and can move these energies by tens of kJ/mol.", "Some of these results are doubtful; see the notes after them."], "notes_on_the_results": {"doubts": ["PtH3F3 didn't converge in PW6B95-D3(BJ).", "In ωB97X-D3(BJ) PtH3F3 has a singlet form at least 240 kJ/mol lower, in which a new H–H bond has formed, so it may not last.", "At 100 °C and 1 bar a complex's free energy in ωB97M-V is 62 kJ/mol under both the free reactants' and the products'. So once collisions have cooled it the pair can be held there."]}, "run_times": ["search over shapes, conformers and spins, with the learned potential OrbMol-v2, 4 runs (2 to 7 atoms): 12 to 41 s each on 4 vCPUs (AMD EPYC, Intel Xeon).", "ωB97X-D3(BJ) relaxations and vibrations, and single points in four functionals, in PySCF, 2 runs (7 atoms): 2,108 to 2,722 s each on 16 vCPUs (Intel Xeon).", "search for forms with the ligands in other places, with the learned potential OrbMol-v2 (7 atoms): 17 s on 4 vCPUs (AMD EPYC).", "ωB97X-D3(BJ) relaxations and vibrations, and single points in four functionals, in PySCF, 2 runs (2 atoms): 8 to 10 s each on 4 vCPUs (AMD EPYC).", "search for a reaction's path, with the learned potential OrbMol-v2, 4 runs (9 atoms): 111 to 367 s each on 16 vCPUs (AMD EPYC, Intel Xeon).", "ωB97X-D3(BJ) relaxation of a complex, its vibrations, and single points in four functionals, in PySCF (9 atoms): 611 s on 8 vCPUs (AMD EPYC).", "CCSD(T) in a triple-zeta basis, and MP2 in that and a quadruple-zeta one, in PySCF, 2 runs (7 atoms): 285 to 1,316 s each on 8 vCPUs (AMD EPYC).", "CCSD(T) in a triple-zeta basis, and MP2 in that and a quadruple-zeta one, in PySCF, 2 runs (2 atoms): 4 s each on 4 vCPUs (AMD EPYC)."]}